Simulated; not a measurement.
{"formula": "K2CrTe3O12", "space_group": "C2/m", "property": "altermagnetism and spin splitting", "method": {"name": "r²SCAN", "program": "dft", "known_error": "Its classing of a given order agreed with a second analysis for all 137 antiferromagnets in our tests, so it is as sure as the calculated order and structure."}, "notes": ["The values leave out spin–orbit coupling.", "The remaining notes are on the crystal's structure and ground state.", "r²SCAN can choose the wrong magnetic order, or give one to a crystal that really has none."], "caution": "The crystal's structure or ground state is in some doubt; see the notes after the results.", "structure": {"cell": {"a": 12.056, "b": 7.138, "c": 7.046, "beta": 124}, "sites": [["K", "4i", 0.361, 0, 0.6238], ["Cr", "2a", 0, 0, 0], ["Te", "2c", 0, 0, 0.5], ["Te", "4e", 0.25, 0.25, 0], ["O", "4i", 0.0692, 0, 0.3211], ["O", "4i", 0.3273, 0, 0.0667], ["O", "8j", 0.1258, 0.1893, 0.072], ["O", "8j", 0.1288, 0.1989, 0.6756]], "relaxed_in": "r²SCAN", "starting_structure": "a guess, made by putting other elements into another crystal's structure, and relaxing or resizing it with learned potentials"}, "values": {"is_altermagnet": false, "largest_spin_moment_within_a_sphere_μB": 1.63}, "ground_state": {"method": "r²SCAN", "program": "dft", "energy_above_hull_meV_per_atom": 0, "magnetic_order": "antiferromagnetic"}, "notes_on_the_results": {"notes": ["In the calculated order, spins are parallel out to 7.01 Å, and opposed in all of the Cr–Cr pairs at 7.05 Å and in none at 7.14 Å. The real crystal's pattern can be another.", "It isn't an altermagnet, since a translation takes one spin's atoms to the other's, which makes the two spins' bands the same at every k-point. None of the orders that were searched is one.", "The remaining notes are on the crystal's structure and ground state.", "The crystal's relaxation began in space group C2 with 18 atoms in the primitive cell, and ended within 0.03 Å of the higher symmetry of space group C2/m.", "Without a U, the gap in r²SCAN of a compound with moments on an open d shell can be several times too narrow."]}}